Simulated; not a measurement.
{"formula": "Lu4Zr3O12", "space_group": "P1", "property": "orbital make-up of the electronic states", "method": {"name": "r²SCAN, with Löwdin's projections of the states", "program": "our DFT code", "known_error": "In our tests on 61 crystals, our DFT code and VASP agreed within 0.05 eV on a centre and 1 point on a share nine times in ten, but another choice of orbitals often changes a share by 10 to 60% of itself, and typically moves a centre by 0.1 eV, or by 0.3 for an early metal's d and 0.7 for a metal's p."}, "notes": ["Our DFT code projects the states on free atoms' orbitals, made orthogonal by Löwdin's method, and our own script averages over energy, so counts and shares are approximate.", "A shell's centre is the mean energy of the middle 80% of its filled states, over all its element's atoms, and its marks are the means around their 10% and 90% points. Its count includes its share of the bonds, so a formally empty shell has one too.", "What a shell has below the lowest energy that is counted, as in the 2s bands of N, O and F, is left out, so its count can be short.", "Energies are from the valence-band top, and states are counted down to −12 eV. A shell may have gaps between its marks, so its centre is a mean and needn't be a level. Weight in a distant band can pull a mark far out, and the centre too.", "The shares of the highest filled and the lowest empty state are means over any states that are degenerate with them. Those within 0.3 eV can differ, since a flatter band nearby can outweigh that state.", "The rest of the states lies in shells that aren't named, such as most elements' outer s, or in no orbital, as between the atoms. Most metals' empty p shells aren't projected on, so their neighbours' counts and shares take in part of that weight.", "The d shell of Lu is wide enough to take in part of the neighbours' states, so its weight in the filled states can be too high.", "r²SCAN puts Lu's filled 4f levels too high, so their centre is too shallow, and their share of the highest filled states can be too high.", "These states are calculated without spin–orbit coupling, which would split Lu 4f.", "The remaining notes are on the crystal's structure and ground state.", "The gap in r²SCAN is typically 20 to 30% too narrow, by our tests."], "structure": {"cell": {"a": 6.299, "b": 6.316, "c": 6.323, "alpha": 99.11, "beta": 99.59, "gamma": 99.35}, "sites": [["Lu", "1a", 0, 0, 0], ["Lu", "1a", 0.0888, 0.5499, 0.2497], ["Lu", "1a", 0.5334, 0.2961, 0.1751], ["Lu", "1a", 0.7014, 0.8251, 0.469], ["Zr", "1a", 0.2505, 0.0791, 0.5487], ["Zr", "1a", 0.3924, 0.6916, 0.8607], ["Zr", "1a", 0.7807, 0.3843, 0.7216], ["O", "1a", 0.0733, 0.5954, 0.9026], ["O", "1a", 0.2138, 0.256, 0.2942], ["O", "1a", 0.3155, 0.7618, 0.544], ["O", "1a", 0.3358, 0.0069, 0.9359], ["O", "1a", 0.4482, 0.3698, 0.7642], ["O", "1a", 0.4697, 0.6304, 0.1752], ["O", "1a", 0.5707, 0.1211, 0.4586], ["O", "1a", 0.7136, 0.7542, 0.8036], ["O", "1a", 0.817, 0.5025, 0.442], ["O", "1a", 0.8163, 0.2733, 0.0268], ["O", "1a", 0.9744, 0.125, 0.6782], ["O", "1a", 0.9806, 0.8699, 0.2945]], "relaxed_in": "r²SCAN", "starting_structure": "a guess, made by putting other elements into another crystal's structure, and relaxing or resizing it with learned potentials"}, "values": {"filled_shells": {"Lu 5d": {"electrons_per_atom": 1.2, "centre_eV": -2.68, "lower_mark_eV": -3.9, "upper_mark_eV": -0.9}, "Lu 4f": {"electrons_per_atom": 14.0, "centre_eV": -1.49, "lower_mark_eV": -2.0, "upper_mark_eV": -0.9}, "Zr 4d": {"electrons_per_atom": 1.7, "centre_eV": -3.13, "lower_mark_eV": -4.1, "upper_mark_eV": -1.3}, "O 2p": {"electrons_per_atom": 4.9, "centre_eV": -2.09, "lower_mark_eV": -3.8, "upper_mark_eV": -0.4}}, "shares_within_0.3_eV_of_the_valence_band_top_percent": {"O 2p": 77, "Lu 4f": 18, "Lu 5d": 2, "Zr 4d": 1, "the rest": 2}, "shares_within_0.3_eV_of_the_conduction_band_bottom_percent": {"Zr 4d": 71, "O 2p": 12, "Lu 5d": 11, "the rest": 6}, "shares_of_the_highest_filled_state_percent": {"O 2p": 76, "Lu 4f": 20, "Lu 5d": 1, "Zr 4d": 1, "the rest": 2}, "shares_of_the_lowest_empty_state_percent": {"Zr 4d": 65, "Lu 5d": 17, "O 2p": 12, "the rest": 5}}, "ground_state": {"method": "r²SCAN", "program": "our DFT code", "energy_above_hull_meV_per_atom": 0, "magnetic_order": "none"}, "run_times": {"this_property": ["Our DFT code, r²SCAN single point with density of states (19 atoms, 4×4×4 k-mesh, 9×9×9 k-mesh for the density of states): 2.1 min on 16 vCPUs (AMD EPYC)."]}}